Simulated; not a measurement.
{"formula": "K6Na3GaP4", "space_group": "P6_3/mmc", "property": "orbital make-up of the electronic states", "method": {"name": "r²SCAN+rVV10, with Löwdin's projections of the states", "program": "our DFT code", "known_error": "In our tests on 61 crystals, our DFT code and VASP agreed within 0.05 eV on a centre and 1 point on a share nine times in ten, but another choice of orbitals often changes a share by 10 to 60% of itself, and typically moves a centre by 0.1 eV, or by 0.3 for an early metal's d and 0.7 for a metal's p."}, "notes": ["Our DFT code projects the states on free atoms' orbitals, made orthogonal by Löwdin's method, and our own script averages over energy, so counts and shares are approximate.", "A shell's centre is the mean energy of the middle 80% of its filled states, over all its element's atoms, and its marks are the means around their 10% and 90% points. Its count includes its share of the bonds, so a formally empty shell has one too.", "Energies are from the valence-band top, and states are counted down to −17 eV. A shell may have gaps between its marks, so its centre is a mean and needn't be a level. Weight in a distant band can pull a mark far out, and the centre too.", "The shares of the highest filled and the lowest empty state are means over any states that are degenerate with them. Those within 0.3 eV can differ, since a flatter band nearby can outweigh that state.", "The remaining notes are on the crystal's structure and ground state.", "The gap in r²SCAN+rVV10 is typically 20 to 30% too narrow, by our tests."], "caution": "Some of these results are doubtful; see the notes after them.", "values": {"filled_shells": {"K 3p": {"electrons_per_atom": 6.0, "centre_eV": -14.65, "lower_mark_eV": -14.9, "upper_mark_eV": -14.4}, "Ga 4s": {"electrons_per_atom": 1.1, "centre_eV": -6.78, "lower_mark_eV": -9.8, "upper_mark_eV": -4.4}, "Ga 4p": {"electrons_per_atom": 2.2, "centre_eV": null, "lower_mark_eV": null, "upper_mark_eV": -1.4}, "P 3p": {"electrons_per_atom": 4.6, "centre_eV": -0.89, "lower_mark_eV": -2.6, "upper_mark_eV": -0.2}}, "shares_within_0.3_eV_of_the_valence_band_top_percent": {"P 3p": 93, "the rest": 7}, "shares_within_0.3_eV_of_the_conduction_band_bottom_percent": {"P 3p": 14, "Ga 4s": 7, "Ga 4p": 2, "the rest": 78}, "shares_of_the_highest_filled_state_percent": {"P 3p": 95, "the rest": 5}, "shares_of_the_lowest_empty_state_percent": {"P 3p": 7, "Ga 4s": 4, "the rest": 89}}, "structure": {"cell": {"a": 9.316, "c": 9.767}, "sites": [["K", "12k", 0.2081, 0.4162, 0.545], ["Na", "6h", 0.1183, 0.2366, 0.25], ["Ga", "2c", "1/3", "2/3", 0.25], ["P", "2a", 0, 0, 0], ["P", "6h", 0.477, 0.954, 0.25]], "relaxed_in": "r²SCAN+rVV10", "starting_structure": "a guess, made by putting other elements into another crystal's structure, and relaxing or resizing it with learned potentials"}, "ground_state": {"method": "r²SCAN+rVV10", "program": "our DFT code", "energy_above_hull_meV_per_atom": 0, "magnetic_order": "none"}, "notes_on_the_results": {"notes": ["Part of Ga 4p lies far down, among the s bands, which pull its lower mark down to −8.7 eV, and can pull its centre too, which comes out at −3.94 eV, so neither is given as a value.", "The highest energy at which K 3p holds most of the states is −14.31 eV, and the next band begins 4.40 eV above that.", "The rest of the states lies in shells that aren't named, such as most elements' outer s, or in no orbital, as between the atoms. At the conduction-band bottom it is so large that the named shells are a poor description. Most metals' empty p shells aren't projected on, so their neighbours' counts and shares take in part of that weight."]}, "run_times": {"this_property": ["Our DFT code, r²SCAN+rVV10 single point with density of states (28 atoms, 3×3×3 k-mesh, 294-point k-mesh for the density of states): 50 s on 16 vCPUs (Intel Xeon)."]}}